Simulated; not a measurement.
{"material": "amorphous Si₃₉Al₃₇La₂₄ oxynitride with 35% N", "family": "silicate, aluminate and oxynitride glasses", "design": {"Al": 37, "Mg": 0, "Sr": 0, "La": 24, "Y": 0, "Sc": 0, "Ta": 0, "Ti": 0, "nitrogen": 35}, "nominal_atomic_percent": {"Si": 15.97, "Al": 15.15, "La": 9.83, "O": 38.39, "N": 20.67}, "method": "One small cell of this glass, which a learned potential quenched from the melt. r²SCAN in the DFT code relaxed the atoms without spin, in a cell whose volume the potential had set, and HSE06 was run on the result. A gap lies between a cell's highest filled and lowest empty levels at Γ, so tail and defect states count. The formation energy is from the elements' crystals and O₂ and N₂ molecules, with no correction. The quench is many orders of magnitude faster than any real melt's, and the glass has no hydrogen or pores, so a deposited film may be denser or lighter. This composition may crystallise, unmix or lose nitrogen when it is really melted.", "check_against_measurements": "None of these values has been checked against measurements.", "atoms_in_the_cell": {"Al": 12, "La": 7, "N": 17, "O": 31, "Si": 14}, "shows_crystalline_order": false, "formation_energy_ev_per_atom": -2.469, "r2scan_gap_ev": 3.269, "hse06_gap_ev": 4.296, "relaxation": {"converged": true, "steps": 8, "energy_change_ev": -0.115, "largest_force_left_ev_per_angstrom": 0.021}, "structure_from_the_learned_potential": {"cubic_cell_side_angstrom": 10.2, "positions_angstrom": {"Al": [[6.085, 4.738, 1.507], [8.173, 4.119, 7.194], [4.846, 1.871, 0.758], [2.822, 5.24, 1.527], [7.921, 5.766, 10.15], [1.189, 9.468, 2.664], [6.126, 8.545, 3.365], [5.988, 0.161, 8.686], [5.788, 4.416, 8.239], [5.975, 7.569, 7.617], [7.654, 2.778, 9.987], [5.705, 3.62, 5.249]], "La": [[0.853, 2.482, 1.427], [8.306, 9.809, 0.635], [9.798, 6.061, 2.633], [2.641, 1.301, 4.725], [2.818, 6.543, 7.723], [8.987, 0.476, 7.165], [2.318, 0.295, 8.35]], "N": [[3.099, 5.938, 4.616], [2.274, 7.012, 2.062], [0.171, 6.496, 7.835], [4.667, 7.488, 3.464], [1.154, 1.413, 6.563], [6.134, 5.333, 4.657], [7.594, 4.404, 8.963], [7.649, 10.146, 3.335], [6.364, 8.582, 9.13], [1.367, 4.491, 6.394], [8.713, 5.218, 5.769], [4.493, 4.892, 2.359], [7.767, 7.492, 3.942], [9.75, 9.325, 8.867], [1.664, 2.815, 8.832], [2.049, 8.756, 4.138], [5.278, 9.956, 4.439]], "O": [[9.182, 7.01, 0.065], [0.951, 0.91, 3.063], [0.513, 6.815, 5.13], [6.4, 0.071, 6.95], [7.906, 5.011, 1.597], [9.446, 2.944, 7.412], [6.174, 6.253, 0.346], [8.902, 2.037, 0.772], [2.095, 9.536, 1.142], [6.416, 2.318, 4.356], [6.309, 8.581, 1.555], [1.7, 8.621, 6.816], [5.173, 6.033, 7.961], [7.33, 1.225, 9.128], [5.399, 1.126, 2.208], [1.599, 7.684, 9.61], [6.104, 3.165, 0.628], [4.382, 3.471, 8.578], [9.781, 8.665, 2.586], [1.106, 4.688, 1.67], [6.501, 3.596, 6.816], [4.025, 7.874, 0.096], [4.617, 0.747, 9.594], [7.255, 7.277, 6.536], [3.288, 2.742, 0.71], [3.874, 0.581, 6.635], [4.645, 8.345, 6.745], [3.907, 3.53, 5.443], [9.711, 9.202, 5.176], [1.844, 3.431, 3.909], [2.918, 5.132, 9.919]], "Si": [[0.981, 8.384, 5.411], [7.446, 6.334, 5.226], [0.924, 2.94, 7.282], [2.515, 4.372, 5.027], [8.678, 8.944, 3.851], [6.241, 0.913, 3.598], [3.0, 7.415, 3.617], [10.161, 7.672, 9.015], [2.525, 8.023, 0.73], [3.04, 3.55, 9.451], [5.663, 7.843, 0.27], [5.064, 9.808, 6.09], [0.041, 5.752, 6.359], [4.749, 5.82, 3.78]]}}, "structure_relaxed_by_dft": {"cubic_cell_side_angstrom": 10.2, "positions_angstrom": {"Al": [[6.065, 4.728, 1.504], [8.168, 4.121, 7.179], [4.861, 1.858, 0.756], [2.822, 5.246, 1.562], [7.899, 5.78, 10.149], [1.182, 9.462, 2.659], [6.112, 8.532, 3.364], [6.014, 0.159, 8.675], [5.774, 4.414, 8.248], [5.966, 7.555, 7.614], [7.67, 2.787, 9.961], [5.688, 3.624, 5.263]], "La": [[0.846, 2.5, 1.472], [8.305, 9.856, 0.652], [9.783, 6.099, 2.614], [2.667, 1.299, 4.713], [2.796, 6.48, 7.73], [8.985, 0.475, 7.137], [2.36, 0.317, 8.333]], "N": [[3.102, 5.926, 4.588], [2.262, 7.015, 2.057], [0.149, 6.483, 7.829], [4.664, 7.476, 3.442], [1.159, 1.426, 6.573], [6.115, 5.345, 4.688], [7.591, 4.425, 8.95], [7.691, 10.191, 3.328], [6.362, 8.573, 9.128], [1.361, 4.502, 6.392], [8.723, 5.204, 5.748], [4.491, 4.874, 2.386], [7.754, 7.519, 3.979], [9.752, 9.332, 8.882], [1.651, 2.83, 8.848], [2.057, 8.762, 4.13], [5.3, 9.946, 4.431]], "O": [[9.177, 7.004, 0.051], [0.973, 0.906, 3.045], [0.511, 6.82, 5.121], [6.413, 0.061, 6.94], [7.888, 5.023, 1.592], [9.444, 2.953, 7.432], [6.15, 6.252, 0.344], [8.924, 2.06, 0.745], [2.05, 9.529, 1.117], [6.372, 2.334, 4.345], [6.325, 8.588, 1.559], [1.699, 8.594, 6.815], [5.146, 6.023, 7.949], [7.37, 1.217, 9.114], [5.458, 1.104, 2.183], [1.591, 7.664, 9.599], [6.112, 3.162, 0.613], [4.362, 3.474, 8.578], [9.773, 8.659, 2.59], [1.095, 4.713, 1.721], [6.499, 3.588, 6.822], [4.019, 7.905, 0.129], [4.653, 0.75, 9.585], [7.272, 7.23, 6.577], [3.283, 2.695, 0.715], [3.898, 0.589, 6.619], [4.647, 8.338, 6.728], [3.894, 3.542, 5.454], [9.736, 9.217, 5.167], [1.844, 3.401, 3.914], [2.927, 5.113, 9.959]], "Si": [[0.993, 8.387, 5.404], [7.443, 6.328, 5.24], [0.919, 2.952, 7.298], [2.506, 4.367, 5.017], [8.677, 8.962, 3.859], [6.254, 0.917, 3.6], [2.995, 7.415, 3.611], [10.152, 7.673, 9.003], [2.505, 8.02, 0.722], [3.037, 3.534, 9.485], [5.663, 7.851, 0.279], [5.074, 9.799, 6.083], [0.037, 5.752, 6.343], [4.752, 5.819, 3.795]]}}, "run_times": ["a learned potential's quench at 7 K/ps in LAMMPS, 4 melts to a run, 4 runs (398 to 403 atoms): 4,410 to 5,894 s each on 4 vCPUs (AMD EPYC).", "a learned potential's quench of 6 small cells in LAMMPS (78 atoms): 483 s on 4 vCPUs (AMD EPYC).", "r²SCAN relaxation, 6 runs (76 to 83 atoms): 25 to 71 s each on 16 vCPUs (AMD EPYC).", "r²SCAN single point, 6 runs (76 to 83 atoms): 6 to 14 s each on 16 vCPUs (AMD EPYC).", "HSE06 single point, 6 runs (76 to 83 atoms): 13 to 30 s each on 16 vCPUs (AMD EPYC)."]}